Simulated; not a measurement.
{"formula": "YNb3S6", "space_group": "P6_3/mcm", "property": "infrared spectrum", "method": {"name": "r²SCAN, from the harmonic vibrations at Γ and the Born charges", "program": "dft", "known_error": "In our tests of r²SCAN on 200 measured infrared and Raman lines of 41 crystals, half of the frequencies were within 1.6% and nine in ten within 7%, soft ones worst, but no intensity was compared with a measurement."}, "notes": ["Only a few kinds of bond are examined in naming a mode's motion, so it may also stretch others.", "The lines are at their harmonic, transverse frequencies. Stability away from Γ wasn't calculated. Intensities are areas, averaged over directions and for a mole of the formula as it's written. A relative one has the largest as 100, and is null where symmetry forbids the line. Brackets give the direction of the field that is absorbed. Only the main shares of the kinetic energy are given."], "caution": "Some of these results are doubtful; see the notes after them.", "structure": {"cell": {"a": 5.821, "c": 13.78}, "sites": [["Y", "2b", 0, 0, 0], ["Nb", "2a", 0, 0, 0.25], ["Nb", "4c", "1/3", "2/3", 0.25], ["S", "12k", 0.3374, 0, 0.136]], "relaxed_in": "r²SCAN", "starting_structure": "a guess, made by putting other elements into another crystal's structure, and relaxing or resizing it with learned potentials"}, "values": {"infrared_active_lines": 10, "strongest_line_cm-1": 181, "its_intensity_km_per_mol": 334, "total_intensity_km_per_mol": 1395, "highest_polar_longitudinal_frequency_cm-1": 427, "lines": [{"frequency_cm-1": 55, "symmetry": "E2g", "relative_intensity": null, "raman_active": true, "kinetic_energy": "Nb 61%, S 39%"}, {"frequency_cm-1": 100, "symmetry": "B2g", "relative_intensity": null, "raman_active": false, "kinetic_energy": "Nb 62%, S 38%"}, {"frequency_cm-1": 110, "symmetry": "E2u", "relative_intensity": null, "raman_active": false, "kinetic_energy": "Y 95%"}, {"frequency_cm-1": 112, "symmetry": "E1u (⊥ c)", "relative_intensity": 37, "raman_active": false, "kinetic_energy": "Y 70%, Nb 18%"}, {"frequency_cm-1": 172, "symmetry": "A1u", "relative_intensity": null, "raman_active": false, "kinetic_energy": "Nb 61%, S 39%"}, {"frequency_cm-1": 172, "symmetry": "B1g", "relative_intensity": null, "raman_active": false, "kinetic_energy": "Nb 62%, S 38%"}, {"frequency_cm-1": 181, "symmetry": "A2u (∥ c)", "relative_intensity": 100, "raman_active": false, "kinetic_energy": "Y 50%, S 26%, Nb 24%"}, {"frequency_cm-1": 181, "symmetry": "E2g", "relative_intensity": null, "raman_active": true, "kinetic_energy": "Nb 75%, S 25%"}, {"frequency_cm-1": 182, "symmetry": "E1u (⊥ c)", "relative_intensity": 3, "raman_active": false, "kinetic_energy": "Nb 69%, S 28%"}, {"frequency_cm-1": 203, "symmetry": "B1u", "relative_intensity": null, "raman_active": false, "kinetic_energy": "Y 86%"}, {"frequency_cm-1": 208, "symmetry": "E2g", "relative_intensity": null, "raman_active": true, "kinetic_energy": "Nb 75%, S 25%"}, {"frequency_cm-1": 208, "symmetry": "B2g", "relative_intensity": null, "raman_active": false, "kinetic_energy": "Nb 74%, S 26%"}, {"frequency_cm-1": 213, "symmetry": "E1u (⊥ c)", "relative_intensity": 25, "raman_active": false, "kinetic_energy": "Nb 73%, S 18%"}, {"frequency_cm-1": 213, "symmetry": "A2u (∥ c)", "relative_intensity": 93, "raman_active": false, "kinetic_energy": "Nb 58%, Y 31%"}, {"frequency_cm-1": 253, "symmetry": "E2u", "relative_intensity": null, "raman_active": false, "kinetic_energy": "S 100%"}, {"frequency_cm-1": 254, "symmetry": "E1g", "relative_intensity": null, "raman_active": true, "kinetic_energy": "S 100%"}, {"frequency_cm-1": 282, "symmetry": "E2u", "relative_intensity": null, "raman_active": false, "kinetic_energy": "S 99%", "motion": "stretches Nb–S"}, {"frequency_cm-1": 288, "symmetry": "E1g", "relative_intensity": null, "raman_active": true, "kinetic_energy": "S 100%", "motion": "stretches Nb–S"}, {"frequency_cm-1": 306, "symmetry": "B2u", "relative_intensity": null, "raman_active": false, "kinetic_energy": "S 100%"}, {"frequency_cm-1": 307, "symmetry": "A2g", "relative_intensity": null, "raman_active": false, "kinetic_energy": "S 100%"}, {"frequency_cm-1": 311, "symmetry": "B1u", "relative_intensity": null, "raman_active": false, "kinetic_energy": "S 97%"}, {"frequency_cm-1": 312, "symmetry": "A1g", "relative_intensity": null, "raman_active": true, "kinetic_energy": "S 100%"}, {"frequency_cm-1": 331, "symmetry": "E1u (⊥ c)", "relative_intensity": 0, "raman_active": false, "kinetic_energy": "S 68%, Nb 32%", "motion": "stretches Nb–S"}, {"frequency_cm-1": 334, "symmetry": "E2g", "relative_intensity": null, "raman_active": true, "kinetic_energy": "S 68%, Nb 32%", "motion": "stretches Nb–S"}, {"frequency_cm-1": 334, "symmetry": "A1u", "relative_intensity": null, "raman_active": false, "kinetic_energy": "S 61%, Nb 39%", "motion": "stretches Nb–S"}, {"frequency_cm-1": 336, "symmetry": "B1g", "relative_intensity": null, "raman_active": false, "kinetic_energy": "S 62%, Nb 38%", "motion": "stretches Nb–S"}, {"frequency_cm-1": 338, "symmetry": "E2u", "relative_intensity": null, "raman_active": false, "kinetic_energy": "S 96%"}, {"frequency_cm-1": 340, "symmetry": "A2u (∥ c)", "relative_intensity": 30, "raman_active": false, "kinetic_energy": "S 64%, Nb 33%", "motion": "stretches Nb–S"}, {"frequency_cm-1": 340, "symmetry": "E1g", "relative_intensity": null, "raman_active": true, "kinetic_energy": "S 100%"}, {"frequency_cm-1": 342, "symmetry": "B2g", "relative_intensity": null, "raman_active": false, "kinetic_energy": "S 67%, Nb 33%", "motion": "stretches Nb–S"}, {"frequency_cm-1": 342, "symmetry": "E1u (⊥ c)", "relative_intensity": 0, "raman_active": false, "kinetic_energy": "S 60%, Nb 40%", "motion": "stretches Nb–S"}, {"frequency_cm-1": 345, "symmetry": "E2g", "relative_intensity": null, "raman_active": true, "kinetic_energy": "S 61%, Nb 39%", "motion": "stretches Nb–S"}, {"frequency_cm-1": 373, "symmetry": "E1u (⊥ c)", "relative_intensity": 48, "raman_active": false, "kinetic_energy": "S 79%, Nb 19%", "motion": "stretches Nb–S"}, {"frequency_cm-1": 377, "symmetry": "E2g", "relative_intensity": null, "raman_active": true, "kinetic_energy": "S 81%, Nb 19%", "motion": "stretches Nb–S"}, {"frequency_cm-1": 397, "symmetry": "A1g", "relative_intensity": null, "raman_active": true, "kinetic_energy": "S 100%", "motion": "stretches Nb–S"}, {"frequency_cm-1": 405, "symmetry": "B1u", "relative_intensity": null, "raman_active": false, "kinetic_energy": "S 89%"}, {"frequency_cm-1": 414, "symmetry": "A2u (∥ c)", "relative_intensity": 81, "raman_active": false, "kinetic_energy": "S 65%, Nb 35%", "motion": "stretches Nb–S"}, {"frequency_cm-1": 426, "symmetry": "B2g", "relative_intensity": null, "raman_active": false, "kinetic_energy": "S 69%, Nb 31%", "motion": "stretches Nb–S"}]}, "ground_state": {"method": "r²SCAN", "program": "dft", "energy_above_hull_meV_per_atom": 0, "magnetic_order": "none"}, "notes_on_the_results": {"notes": ["By symmetry, the optical modes are 2A1g + 3E1g + 6E2g, seen in Raman spectra alone; 4A2u + 6E1u, seen in infrared spectra alone; and 2A1u + A2g + 2B1g + 3B1u + 4B2g + B2u + 4E2u, seen in neither.", "The second strongest line, at 213 cm⁻¹, is 93% as strong as the strongest, so a small error could make them change places.", "The Born charges, as means over directions and each element's atoms, are 4.66 for Y, −0.21 for Nb and −0.67 for S. A line's dipole needn't follow from the mean Born charges, since their principal values run from 3.08 to 7.81 for Y, from −0.72 to 0.03 for Nb and from −1.64 to −0.07 for S.", "The remaining notes are on the crystal's structure and ground state.", "At its size, the gap in r²SCAN is typically 20 to 40% too narrow, by our tests, and can be under half the real one."]}, "run_times": {"this_property": ["r²SCAN DFPT Γ-point phonons, permittivity and Born charges with their ground state (20 atoms, 81 k-points, further k-points of its own for the field's response): 1.7 min on 16 vCPUs (AMD EPYC)."]}}